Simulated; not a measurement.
{"formula": "Ra2AgF8", "space_group": "Immm", "property": "Bader charges", "method": {"name": "r²SCAN, with Bader's analysis of the density", "program": "our DFT code", "known_error": "In our tests on over 100 crystals, our DFT code's and VASP's mean charges of an element differed by 0.01 e in the median, and by about 0.3 e at most, in perchlorates, where our DFT code's match a calculation with all the electrons."}, "notes": ["Sites are numbered by element in the order of the structure's list, and are given only where an element's atoms differ by 0.05 e or more.", "A Bader charge is not an oxidation state: in a salt it's usually smaller, and in an alloy it also counts how the atoms share the space.", "Our own script averages the atoms' charges, and gives any maximum of the density on a bond between two like atoms of a non-metal or metalloid to those atoms.", "The values leave out spin–orbit coupling.", "The remaining notes are on the crystal's structure and ground state.", "Nearly all the compounds of Ra from which the hull is built are copies of like elements' compounds, so a missing competing phase is likelier than usual.", "Where the moments lie on non-metals, the gap in r²SCAN can be far narrower than a hybrid functional's.", "r²SCAN can choose the wrong magnetic order, or give one to a crystal that really has none."], "caution": "The crystal's structure or ground state is in some doubt; see the notes after the results.", "values": {"mean_charges_e": {"Ag": 1.55, "Ra": 1.78, "F": -0.64}, "charges_of_unlike_sites_e": {"F1": -0.45, "F2": -0.85, "F3": -0.63}, "mean_basin_volumes_Å3": {"Ag": 12.6, "Ra": 26.6, "F": 14.0}}, "structure": {"cell": {"a": 4.859, "b": 5.335, "c": 13.745}, "sites": [["Ag", "2a", 0, 0, 0], ["Ra", "4i", 0, 0, 0.3282], ["F", "4h", 0, 0.3145, 0.5], ["F", "4j", 0.5, 0, 0.2253], ["F", "8l", 0, 0.2455, 0.1041]], "relaxed_in": "r²SCAN", "starting_structure": "a guess, made by putting other elements into another crystal's structure, with its cell estimated from like compounds, by learned potentials and a fit to DFT's volumes"}, "ground_state": {"method": "r²SCAN", "program": "our DFT code", "energy_above_hull_meV_per_atom": 34, "magnetic_order": "antiferromagnetic", "kind_of_order_is_decided_in_this_method": false}, "notes_on_the_results": {"notes": ["The remaining notes are on the crystal's structure and ground state.", "The magnetic order is undecided, since the lowest states are too close to rank with confidence.", "The gap depends on the order: in r²SCAN and on the same k-points, another state, with a net moment of 1.0 μB per formula unit, has a gap that is 0.18 eV narrower."]}, "run_times": {"this_property": ["Our DFT code, r²SCAN single point with Bader charges (22 atoms, 120 k-points, spin-polarised): 39 s on 16 vCPUs (Intel Xeon)."]}}